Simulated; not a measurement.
{"material": "amorphous As₅₁Se₄₉", "family": "chalcogenide glasses", "design": {"Ge": 0, "As": 51, "Sb": 0, "Si": 0, "Ga": 0, "chalcogens": {"Se": 100}}, "nominal_atomic_percent": {"As": 51, "Se": 49.0}, "method": "One small cell of this glass, which a learned potential quenched from the melt. r²SCAN-D3 in the DFT code relaxed the atoms without spin, in a cell whose volume the potential had set, and HSE06 was run on the result. A gap lies between a cell's highest filled and lowest empty levels at Γ. The gap without tail states leaves about four orbitals per hundred atoms out of each band. The formation energy is from the elements' crystals, with no correction. The quench is many orders of magnitude faster than any real melt's, and the glass has no hydrogen or pores, so a deposited film may be denser or lighter. This composition may crystallise or unmix when it is really melted. In tests r²SCAN-D3 lowered the potential's resting cells by 20 to 75 meV/atom, so the potential's structures are approximate.", "check_against_measurements": "None of these values has been checked against measurements.", "atoms_in_the_cell": {"As": 40, "Se": 39}, "shows_crystalline_order": false, "formation_energy_ev_per_atom": -0.004, "r2scan_gap_ev": 0.944, "r2scan_gap_without_tail_states_ev": 1.606, "hse06_gap_ev": 1.325, "hse06_gap_without_tail_states_ev": 2.086, "relaxation": {"converged": true, "steps": 17, "energy_change_ev": -3.012, "largest_force_left_ev_per_angstrom": 0.028}, "structure_from_the_learned_potential": {"cubic_cell_side_angstrom": 13.305, "positions_angstrom": {"As": [[12.813, 5.759, 7.256], [4.327, 5.693, 5.956], [0.044, 7.443, 0.835], [10.045, 7.414, 8.939], [12.607, 2.704, 11.702], [1.433, 1.485, 8.32], [6.955, 9.526, 11.651], [7.471, 11.739, 9.256], [10.719, 1.887, 3.344], [13.3, 11.265, 1.249], [11.53, 4.138, 9.961], [9.94, 4.77, 13.226], [12.776, 7.253, 5.028], [7.385, 7.149, 6.604], [3.194, 2.707, 7.066], [4.164, 4.633, 1.515], [8.133, 2.15, 9.11], [6.47, 4.671, 6.591], [1.273, 4.762, 4.005], [6.424, 7.921, 0.223], [5.885, 10.88, 4.768], [3.24, 12.229, 3.312], [3.436, 1.296, 1.208], [2.995, 12.61, 12.939], [4.052, 10.725, 10.077], [6.754, 4.028, 4.18], [2.243, 12.592, 7.31], [8.843, 8.006, 0.752], [9.645, 8.379, 4.121], [1.876, 8.555, 11.49], [8.727, 9.546, 6.125], [6.218, 13.047, 10.985], [1.65, 4.495, 1.55], [2.859, 5.022, 7.889], [4.717, 2.395, 9.004], [7.688, 1.69, 4.554], [1.065, 6.384, 10.587], [10.976, 12.726, 3.792], [7.554, 4.313, 0.599], [8.527, 9.847, 2.448]], "Se": [[7.736, 0.243, 7.701], [7.611, 7.343, 8.958], [6.626, 5.905, 12.277], [9.404, 4.722, 10.888], [11.124, 12.329, 1.431], [11.974, 0.761, 10.419], [3.974, 8.298, 10.34], [6.747, 11.611, 12.862], [10.864, 2.542, 0.038], [5.519, 10.833, 8.173], [12.211, 5.263, 3.789], [10.377, 5.759, 7.215], [3.194, 10.858, 1.297], [10.568, 9.393, 7.585], [0.015, 13.044, 4.376], [3.513, 10.409, 4.883], [0.061, 11.968, 6.475], [5.057, 7.865, 6.608], [1.776, 7.11, 4.325], [12.511, 9.468, 13.145], [8.044, 1.252, 11.324], [2.404, 7.562, 0.306], [1.857, 11.013, 9.073], [8.566, 1.534, 2.33], [9.781, 2.453, 5.49], [13.288, 7.575, 8.761], [11.809, 9.308, 3.78], [6.363, 9.127, 3.161], [4.562, 3.233, 3.459], [0.624, 12.641, 12.639], [5.624, 12.721, 3.239], [10.829, 2.06, 8.76], [12.58, 6.2, 12.179], [4.265, 2.977, 13.032], [9.313, 9.218, 12.022], [1.247, 2.142, 1.768], [7.86, 5.587, 2.63], [2.829, 1.513, 10.268], [4.582, 4.755, 9.556]]}}, "structure_relaxed_by_dft": {"cubic_cell_side_angstrom": 13.305, "positions_angstrom": {"As": [[12.928, 5.616, 7.364], [4.594, 6.0, 5.547], [0.154, 7.132, 0.846], [10.158, 7.462, 8.907], [12.784, 2.74, 12.117], [1.376, 1.983, 8.081], [7.052, 9.425, 11.456], [7.305, 11.542, 9.012], [10.362, 2.191, 3.228], [12.9, 10.693, 2.421], [11.744, 3.828, 10.071], [10.021, 4.677, 13.243], [12.507, 6.755, 5.212], [7.567, 7.526, 6.427], [3.518, 2.834, 6.981], [4.044, 4.587, 1.51], [8.616, 1.879, 9.338], [6.375, 4.594, 6.421], [1.341, 4.564, 4.093], [6.466, 7.963, 0.132], [5.65, 10.446, 4.738], [3.285, 12.124, 3.035], [3.472, 1.175, 1.095], [2.937, 12.782, 12.609], [3.911, 11.178, 9.949], [6.54, 3.678, 4.24], [2.084, 12.989, 7.302], [8.911, 8.15, 0.741], [9.882, 8.686, 4.08], [1.842, 8.651, 11.417], [8.749, 9.756, 6.062], [6.446, 13.0, 10.875], [1.542, 4.308, 1.635], [2.954, 5.242, 7.268], [4.599, 2.916, 9.234], [7.455, 1.397, 4.626], [1.097, 6.489, 10.491], [11.018, 13.212, 3.96], [7.617, 4.122, 0.433], [8.517, 9.983, 2.45]], "Se": [[8.299, 0.012, 7.738], [7.781, 7.3, 8.811], [6.589, 5.821, 12.303], [9.604, 4.614, 10.862], [11.155, 12.211, 1.741], [12.787, 0.555, 11.105], [3.894, 8.707, 10.204], [6.374, 11.41, 12.683], [10.774, 2.393, 0.112], [5.138, 11.439, 7.909], [12.211, 4.59, 4.132], [10.46, 5.694, 7.258], [2.989, 10.981, 0.916], [10.471, 9.543, 7.699], [0.037, 0.28, 4.476], [3.309, 10.07, 4.323], [0.007, 12.189, 6.426], [5.22, 8.113, 6.656], [1.436, 6.991, 4.169], [12.235, 9.217, 0.619], [8.608, 0.598, 11.38], [2.444, 7.561, 0.191], [1.654, 11.564, 9.166], [8.327, 1.088, 2.401], [9.431, 2.453, 5.491], [0.165, 7.625, 8.582], [11.972, 9.861, 4.479], [6.677, 8.681, 3.379], [4.321, 3.216, 3.457], [0.557, 12.59, 12.771], [5.675, 12.32, 3.088], [10.979, 1.92, 8.787], [12.486, 6.471, 12.011], [4.261, 2.968, 13.036], [9.406, 9.364, 12.024], [1.254, 1.924, 1.691], [7.767, 5.104, 2.621], [2.502, 2.08, 10.196], [4.361, 5.329, 9.244]]}}, "run_times": ["a learned potential's quench at 0.5 K/ps in LAMMPS, 4 melts to a run, 4 runs (400 atoms): 5,828 to 5,893 s each on 4 vCPUs (AMD EPYC).", "a learned potential's quench of 6 small cells in LAMMPS (79 atoms): 249 s on 4 vCPUs (Intel Xeon).", "r²SCAN-D3 relaxation, 6 runs (79 to 82 atoms): 217 to 417 s each on 16 vCPUs (AMD EPYC, Intel Xeon).", "r²SCAN-D3 single point, 6 runs (79 to 82 atoms): 10 to 22 s each on 16 vCPUs (AMD EPYC, Intel Xeon).", "HSE06 single point, 6 runs (79 to 82 atoms): 28 to 63 s each on 16 vCPUs (AMD EPYC, Intel Xeon)."]}